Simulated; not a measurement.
{"series": "Adsorption of Hacac on GaN(0001)", "what_changes": "how the surface is ended", "about": "These values are gathered from the members' own records, and the series may have further members that aren't given here. A pair of members is compared in the methods that have both. The methods disagree on it if two put it in opposite orders, each by more than any stated margin, and it's otherwise too close to tell if one is within that margin. Signs are counted likewise. A percentage is null where the mean size is within the margin. Agreement between methods doesn't show that they're right.", "quantities": [{"quantity": "adsorption energy, in eV", "methods_and_checks": ["Plane-wave PAW DFT, with one adsorbate in a periodic slab's cell. A learned potential proposed the poses, r²SCAN+rVV10 relaxed the best, and the other functionals took its lowest structure, which they relaxed again on metals and left as it was elsewhere, so another form may be lower in them. Each value is for the lowest structure found in which the adsorbate stays whole, counted from the clean slab and the free adsorbate, and is negative for binding. A member that reacted in every start, or in effect in its lowest structure, is missing. Reactions weren't searched for and no barrier was calculated, so a member with no remark on a lower product may be only metastable too. Members can also differ in their cell, as each one's coverage shows, and unlike surfaces in their slab's thickness and in how fully they're ended."], "members": [{"member": "GaN(0001), with three Cl for every four top Ga atoms", "note": "1.0 per nm²; no bond to the surface; its class is unchecked against measurements", "r²SCAN+rVV10": -0.48, "rev-vdW-DF2": -0.43, "RPBE-D3": -0.44, "HSE06-D3": -0.52, "ωB97M-V": -0.55}, {"member": "GaN(0001), with three F for every four top Ga atoms", "note": "1.0 per nm²; O bonded to the surface's Ga at 1.92 Å, hydrogen-bonded, with 7 Ga–F bonds of the slab opened; its class is unchecked against measurements", "r²SCAN+rVV10": -2.88, "rev-vdW-DF2": -2.39, "RPBE-D3": -2.35, "HSE06-D3": -2.93, "ωB97M-V": -2.85}, {"member": "GaN(0001), with H on three in four of the top Ga atoms", "note": "1.0 per nm²; O bonded to the surface's Ga at 1.98 Å; the search also met a lower product of a reaction, at -2.07 eV in r²SCAN+rVV10; its class is unchecked against measurements", "r²SCAN+rVV10": -1.79, "rev-vdW-DF2": -1.42, "RPBE-D3": -1.28, "HSE06-D3": -1.77, "ωB97M-V": -1.92}, {"member": "GaN(0001), with NH₂ on three in four of the top Ga atoms and NH₃ on the rest", "note": "1.0 per nm²; no bond to the surface; its class is unchecked against measurements", "r²SCAN+rVV10": -0.64, "rev-vdW-DF2": -0.52, "RPBE-D3": -0.57, "HSE06-D3": -0.59, "ωB97M-V": -0.68}, {"member": "GaN(0001), with OH on three in four of the top Ga atoms and H₂O on the rest", "note": "1.0 per nm²; hydrogen-bonded; counted from a metastable form of the clean slab; its class is unchecked against measurements", "r²SCAN+rVV10": -0.72, "rev-vdW-DF2": -0.61, "RPBE-D3": -0.57, "HSE06-D3": -0.69, "ωB97M-V": -0.72}], "agreement": {"margin": 0.05, "all methods": {"on_each_member's_sign": {"agree": 5, "disagree": 0}, "on_each_pair's_order": {"agree": 9, "disagree": 0, "too_close_to_tell": 1}}, "rev-vdW-DF2 against r²SCAN+rVV10": {"on_each_member's_sign": {"agree": 5, "disagree": 0}, "on_each_pair's_order": {"agree": 10, "disagree": 0}, "mean_difference": 0.228, "mean_absolute_difference_as_percent_of_the_mean_size": 17.5, "mean_absolute_difference_in_changes_between_members_as_percent_of_their_mean_size": 19.2}, "RPBE-D3 against r²SCAN+rVV10": {"on_each_member's_sign": {"agree": 5, "disagree": 0}, "on_each_pair's_order": {"agree": 9, "disagree": 0, "too_close_to_tell": 1}, "mean_difference": 0.26, "mean_absolute_difference_as_percent_of_the_mean_size": 20.0, "mean_absolute_difference_in_changes_between_members_as_percent_of_their_mean_size": 23.9}, "HSE06-D3 against r²SCAN+rVV10": {"on_each_member's_sign": {"agree": 5, "disagree": 0}, "on_each_pair's_order": {"agree": 10, "disagree": 0}, "mean_difference": 0.002, "mean_absolute_difference_as_percent_of_the_mean_size": 2.9, "mean_absolute_difference_in_changes_between_members_as_percent_of_their_mean_size": 4.5}, "ωB97M-V against r²SCAN+rVV10": {"on_each_member's_sign": {"agree": 5, "disagree": 0}, "on_each_pair's_order": {"agree": 9, "disagree": 0, "too_close_to_tell": 1}, "mean_difference": -0.042, "mean_absolute_difference_as_percent_of_the_mean_size": 4.1, "mean_absolute_difference_in_changes_between_members_as_percent_of_their_mean_size": 6.6}}}]}